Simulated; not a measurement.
{"formula": "InTa4S8", "space_group": "P6_3/mmc", "property": "plasma frequency and Fermi velocity", "method": {"name": "r²SCAN", "program": "The DFT code and BoltzTraP2 26.3.1", "known_error": "In our tests on 28 metals, its plasma frequencies missed the measured ones by 13% in the median and were mostly too high, most of all in the magnets Fe and FeSn, at 1.7 and 2.6 times the measured."}, "notes": ["BoltzTraP2 interpolated the bands from 1323 irreducible k-points. The sums over the Fermi surface are at 300 K, without spin–orbit coupling. The plasma frequency is Drude's, unscreened. All electrons are taken to have one mean free path λ, which isn't calculated. Correlations that make electrons heavier are left out."], "structure": {"cell": {"a": 6.68, "c": 15.958}, "sites": [["In", "2a", 0, 0, 0], ["Ta", "2b", 0, 0, 0.25], ["Ta", "6h", 0.4942, 0.9884, 0.25], ["S", "4f", "1/3", "2/3", 0.15], ["S", "12k", 0.1675, 0.335, 0.6539]], "relaxed_in": "r²SCAN", "starting_structure": "a guess, made by putting other elements into another crystal's structure, and relaxing or resizing it with learned potentials"}, "values": {"plasma_frequency_eV": 2.12, "rms_fermi_velocity_1e5_m_per_s": 3.34, "resistivity_times_mean_free_path_1e-16_ohm_m2": 37.3, "lowest_plasma_frequency_eV": 0.26, "highest_plasma_frequency_eV": 2.59, "resistivity_times_mean_free_path_along_best_axis_1e-16_ohm_m2": 25.0, "resistivity_times_mean_free_path_along_worst_axis_1e-16_ohm_m2": null}, "ground_state": {"method": "r²SCAN", "program": "dft", "energy_above_hull_meV_per_atom": 1, "magnetic_order": "none"}, "notes_on_the_results": {"notes": ["The plasma frequency is 2.59 eV in the ab plane and 0.26 along c, with a root mean square of 2.12. On their own k-mesh, these sums have 0.37 states per eV and atom at the Fermi level.", "The resistivity times λ is 25.0 × 10⁻¹⁶ Ω m² in the ab plane and 2000 along c, with a harmonic mean of 37.3. A product of over 999 isn't given as a value, since it is only rough, and the k-mesh's noise can make it far too low."]}, "run_times": {"this_property": ["r²SCAN single point with band energies, 12 runs (26 atoms, 108 k-points): from 12 s (bands at 16 k-points) to 87 s (bands at 661 k-points) on 16 vCPUs (AMD EPYC), summing to 11 min.", "BoltzTraP2, band interpolation and Boltzmann transport, 6 runs (26 atoms, 9 bands): from 2 s (16 irreducible k-points) to 16 s (1,323 irreducible k-points) on 4 vCPUs (Intel Xeon), summing to 31 s.", "Together these used 2.9 vCPU-hours."]}}